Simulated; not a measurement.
{"series": "Clusters of 5 atoms on monolayer MoTe₂", "what_changes": "the metal", "about": "These values are gathered from the members' own records, and the series may have further members that aren't given here. A pair of members is compared in the methods that have both. The methods disagree on it if two put it in opposite orders, each by more than any stated margin, and it's otherwise too close to tell if one is within that margin. Signs are counted likewise. A percentage is null where the mean size is within the margin. Agreement between methods doesn't show that they're right.", "quantities": [{"quantity": "heaped less flat, for the whole cluster (positive if flat is lower), in eV", "methods_and_checks": ["Slab DFT in our DFT code, on the lowest flat and heaped clusters that a search with learned potentials and DFT found. Each semilocal method relaxed those, and any hybrid's or VASP's values are single points. A positive binding is a gain. One that breaks or much stretches a bond of the slab counts as reacted, and is used only where no other was found, or where most clusters react. A cluster is heaped if an atom sits on top of others, or stands over 1.2 Å above one and clearly further from the slab, so an upright one counts. Any other is called flat, and can be tilted, puckered or even three-dimensional. Either may be a saddle. This method missed our own marks against measurements. In r²SCAN+rVV10, dimers' binding on metals had a median error of 47% (0.09 eV; always guessing the measured median gives 34%), too strong in 6 of 14, with the right sign in 10 of 11 changes over 0.1 eV. Lone atoms' binding, nearly all on metals, had a median error of 26% (0.53 eV; always guessing the measured median gives 15%), too strong in 21 of 26, with the right sign in 48 of 62 changes over 0.1 eV. Whether the flat cluster of six is the lower gave the observed wetting in 50 of 59 pairs, and wrongly said 'wets' in 9 and 'does not wet' in 0, while guessing that metals alone are wetted gets 50. No nitride, silica or passivated face was among these. The search can miss a form's lowest cluster, and the slab, its mesh or a sheet's cell can be too small. A search of twice the effort from another seed, on 25 random pairs whose surface mostly stays intact, ended over 0.1 eV lower for 8 of 129 structures and as much higher for 1 (by at most 1.2 eV, or 11% of that one's binding against free atoms). It found 6 forms that the first hadn't, and missed 3. With a denser mesh (and a metal one layer thicker) or a wider sheet, the binding per atom of 12 clusters of four against free atoms moved by at most 0.09 eV (2%). Heaped less flat moved by at most 0.11 eV (10% of its mean size), but for one case whose new search missed the lowest heap, by 2.0 eV."], "members": [{"member": "Al", "note": "Its own record lists doubts.", "r²SCAN+rVV10": -0.08, "PBEsol": -0.17, "rev-vdW-DF2": -0.11}, {"member": "Au", "note": "Its flat form's atoms differ in height by 1.0 Å, so that form isn't a level layer. Its own record lists doubts.", "r²SCAN+rVV10": 0.09, "PBEsol": 0.12, "rev-vdW-DF2": 0.05}, {"member": "Bi", "note": "Its own record lists doubts.", "r²SCAN+rVV10": -0.99, "PBEsol": -1.06, "rev-vdW-DF2": -0.89}, {"member": "Co", "note": "Its flat form's atoms differ in height by 1.6 Å, so that form isn't a level layer. Its heaped form reaches 2.0 Å deeper than the flat one, into the surface or a hollow of it, and so isn't a mound on top. A reacted structure lies 4.4 eV lower in r²SCAN+rVV10. Its own record lists doubts.", "r²SCAN+rVV10": -1.12, "PBEsol": -1.0, "rev-vdW-DF2": -1.09}, {"member": "Cu", "note": "Its own record lists doubts.", "r²SCAN+rVV10": 0.11, "PBEsol": -0.01, "rev-vdW-DF2": 0.16}, {"member": "Fe", "note": "Its flat form's atoms differ in height by 1.3 Å, so that form isn't a level layer. A reacted structure lies 5.9 eV lower in r²SCAN+rVV10. Its own record lists doubts.", "r²SCAN+rVV10": -0.4, "PBEsol": -0.47, "rev-vdW-DF2": -0.43}, {"member": "In", "note": "Its own record lists doubts.", "r²SCAN+rVV10": 0.12, "PBEsol": -0.02, "rev-vdW-DF2": 0.09}, {"member": "Ir", "note": "Its flat form's atoms differ in height by 1.0 Å, so that form isn't a level layer. Its own record lists doubts.", "r²SCAN+rVV10": -1.29, "PBEsol": -1.32, "rev-vdW-DF2": -1.34}, {"member": "Mg", "r²SCAN+rVV10": 0.31, "PBEsol": 0.41, "rev-vdW-DF2": 0.37}, {"member": "Mn", "note": "Its flat form's atoms differ in height by 1.5 Å, so that form isn't a level layer. A reacted structure lies 5.5 eV lower in r²SCAN+rVV10. Its own record lists doubts.", "r²SCAN+rVV10": -0.35}, {"member": "Mo", "note": "Its flat form's atoms differ in height by 1.1 Å, so that form isn't a level layer. A reacted structure lies 9.4 eV lower in r²SCAN+rVV10. Its own record lists doubts.", "PBEsol": -1.49, "rev-vdW-DF2": -1.4}, {"member": "Nb", "note": "Its flat form's atoms differ in height by 1.2 Å, so that form isn't a level layer. Its own record lists doubts.", "r²SCAN+rVV10": -1.57, "PBEsol": -1.5, "rev-vdW-DF2": -1.44}, {"member": "Ni", "note": "Its flat form's atoms differ in height by 3.5 Å, so that form isn't a level layer. A reacted structure lies 3.5 eV lower in r²SCAN+rVV10. Its own record lists doubts.", "r²SCAN+rVV10": -0.3, "PBEsol": -0.57, "rev-vdW-DF2": -0.43}, {"member": "Pd", "note": "Its own record lists doubts.", "r²SCAN+rVV10": -0.07, "PBEsol": 0.01, "rev-vdW-DF2": -0.08}, {"member": "Pt", "note": "Its own record lists doubts.", "r²SCAN+rVV10": -0.78, "PBEsol": -0.62, "rev-vdW-DF2": -0.7}, {"member": "Re", "note": "Its flat form's atoms differ in height by 0.9 Å, so that form isn't a level layer. A reacted structure lies 10.3 eV lower in r²SCAN+rVV10. Its own record lists doubts.", "r²SCAN+rVV10": -1.83, "PBEsol": -2.02, "rev-vdW-DF2": -1.83}, {"member": "Rh", "note": "Its flat form's atoms differ in height by 0.9 Å, so that form isn't a level layer. Its own record lists doubts.", "r²SCAN+rVV10": -0.66, "PBEsol": -0.55, "rev-vdW-DF2": -0.58}, {"member": "Ru", "note": "Its flat form's atoms differ in height by 1.2 Å, so that form isn't a level layer. A reacted structure lies 8.4 eV lower in r²SCAN+rVV10. Its own record lists doubts.", "r²SCAN+rVV10": -0.99, "PBEsol": -0.84, "rev-vdW-DF2": -0.91}, {"member": "Sb", "r²SCAN+rVV10": -0.88, "PBEsol": -0.94, "rev-vdW-DF2": -0.76}, {"member": "Sn", "note": "In PBEsol its lone adatom is another, from a wider search. Its own record lists doubts.", "r²SCAN+rVV10": -0.74, "PBEsol": -0.72, "rev-vdW-DF2": -0.66}, {"member": "Ta", "note": "Its flat form's atoms differ in height by 0.9 Å, so that form isn't a level layer. Its own record lists doubts.", "r²SCAN+rVV10": -2.15, "PBEsol": -1.96, "rev-vdW-DF2": -1.92}, {"member": "Ti", "note": "Its flat form's atoms differ in height by 1.1 Å, so that form isn't a level layer. Its own record lists doubts.", "r²SCAN+rVV10": -1.13, "PBEsol": -1.21, "rev-vdW-DF2": -1.22}, {"member": "W", "note": "Its flat form's atoms differ in height by 1.1 Å, so that form isn't a level layer. A reacted structure lies 11.0 eV lower in r²SCAN+rVV10. Its own record lists doubts.", "r²SCAN+rVV10": -2.55, "PBEsol": -2.43, "rev-vdW-DF2": -2.4}, {"member": "Zn", "r²SCAN+rVV10": 0.16, "PBEsol": 0.19, "rev-vdW-DF2": 0.13}]}, {"quantity": "binding per atom, against lone adatoms, in eV", "methods_and_checks": ["Slab DFT in our DFT code, on the lowest flat and heaped clusters that a search with learned potentials and DFT found. Each semilocal method relaxed those, and any hybrid's or VASP's values are single points. A positive binding is a gain. One that breaks or much stretches a bond of the slab counts as reacted, and is used only where no other was found, or where most clusters react. A cluster is heaped if an atom sits on top of others, or stands over 1.2 Å above one and clearly further from the slab, so an upright one counts. Any other is called flat, and can be tilted, puckered or even three-dimensional. Either may be a saddle. This method missed our own marks against measurements. In r²SCAN+rVV10, dimers' binding on metals had a median error of 47% (0.09 eV; always guessing the measured median gives 34%), too strong in 6 of 14, with the right sign in 10 of 11 changes over 0.1 eV. Lone atoms' binding, nearly all on metals, had a median error of 26% (0.53 eV; always guessing the measured median gives 15%), too strong in 21 of 26, with the right sign in 48 of 62 changes over 0.1 eV. Whether the flat cluster of six is the lower gave the observed wetting in 50 of 59 pairs, and wrongly said 'wets' in 9 and 'does not wet' in 0, while guessing that metals alone are wetted gets 50. No nitride, silica or passivated face was among these. The search can miss a form's lowest cluster, and the slab, its mesh or a sheet's cell can be too small. A search of twice the effort from another seed, on 25 random pairs whose surface mostly stays intact, ended over 0.1 eV lower for 8 of 129 structures and as much higher for 1 (by at most 1.2 eV, or 11% of that one's binding against free atoms). It found 6 forms that the first hadn't, and missed 3. With a denser mesh (and a metal one layer thicker) or a wider sheet, the binding per atom of 12 clusters of four against free atoms moved by at most 0.09 eV (2%). Heaped less flat moved by at most 0.11 eV (10% of its mean size), but for one case whose new search missed the lowest heap, by 2.0 eV."], "members": [{"member": "Al", "note": "Its own record lists doubts.", "r²SCAN+rVV10": 0.77, "PBEsol": 0.79, "rev-vdW-DF2": 0.73}, {"member": "Au", "note": "Its flat form's atoms differ in height by 1.0 Å, so that form isn't a level layer. Its own record lists doubts.", "r²SCAN+rVV10": 1.05, "PBEsol": 0.97, "rev-vdW-DF2": 0.93}, {"member": "Bi", "note": "Its own record lists doubts.", "r²SCAN+rVV10": 1.66, "PBEsol": 1.93, "rev-vdW-DF2": 1.84}, {"member": "Co", "note": "In r²SCAN+rVV10 the lone adatom has sunk into the surface, while 4 of the 5 atoms of the cluster that the energies use lie over 1.5 Å higher. So its bindings against lone adatoms include the cost of bringing those up, and don't say how atoms bind when they meet on top of the surface. Its flat form's atoms differ in height by 1.6 Å, so that form isn't a level layer. Its heaped form reaches 2.0 Å deeper than the flat one, into the surface or a hollow of it, and so isn't a mound on top. A reacted structure lies 4.4 eV lower in r²SCAN+rVV10. Its own record lists doubts.", "r²SCAN+rVV10": -0.54, "PBEsol": -0.66, "rev-vdW-DF2": -0.61}, {"member": "Cu", "note": "Its own record lists doubts.", "r²SCAN+rVV10": 0.73, "PBEsol": 0.76, "rev-vdW-DF2": 0.82}, {"member": "Fe", "note": "In r²SCAN+rVV10 the lone adatom has sunk into the surface, while 5 of the 5 atoms of the cluster that the energies use lie over 1.5 Å higher. So its bindings against lone adatoms include the cost of bringing those up, and don't say how atoms bind when they meet on top of the surface. Its flat form's atoms differ in height by 1.3 Å, so that form isn't a level layer. A reacted structure lies 5.9 eV lower in r²SCAN+rVV10. Its own record lists doubts.", "r²SCAN+rVV10": -0.76, "PBEsol": -0.84, "rev-vdW-DF2": -0.77}, {"member": "In", "note": "Its own record lists doubts.", "r²SCAN+rVV10": 0.49, "PBEsol": 0.58, "rev-vdW-DF2": 0.52}, {"member": "Ir", "note": "Its flat form's atoms differ in height by 1.0 Å, so that form isn't a level layer. Its own record lists doubts.", "r²SCAN+rVV10": 1.3, "PBEsol": 1.31, "rev-vdW-DF2": 1.33}, {"member": "Mg", "r²SCAN+rVV10": 0.47, "PBEsol": 0.46, "rev-vdW-DF2": 0.32}, {"member": "Mn", "note": "In r²SCAN+rVV10 the lone adatom has sunk into the surface, while 5 of the 5 atoms of the cluster that the energies use lie over 1.5 Å higher. So its bindings against lone adatoms include the cost of bringing those up, and don't say how atoms bind when they meet on top of the surface. Its flat form's atoms differ in height by 1.5 Å, so that form isn't a level layer. A reacted structure lies 5.5 eV lower in r²SCAN+rVV10. Its own record lists doubts.", "r²SCAN+rVV10": -0.76, "PBEsol": -1.07, "rev-vdW-DF2": -0.99}, {"member": "Mo", "note": "In r²SCAN+rVV10 the lone adatom has sunk into the surface, while 5 of the 5 atoms of the cluster that the energies use lie over 1.5 Å higher. So its bindings against lone adatoms include the cost of bringing those up, and don't say how atoms bind when they meet on top of the surface. Its flat form's atoms differ in height by 1.1 Å, so that form isn't a level layer. A reacted structure lies 9.4 eV lower in r²SCAN+rVV10. Its own record lists doubts.", "r²SCAN+rVV10": -0.21, "PBEsol": 0.12, "rev-vdW-DF2": 0.01}, {"member": "Nb", "note": "Its flat form's atoms differ in height by 1.2 Å, so that form isn't a level layer. Its own record lists doubts.", "r²SCAN+rVV10": 2.07}, {"member": "Ni", "note": "In r²SCAN+rVV10 the lone adatom has sunk into the surface, while 4 of the 5 atoms of the cluster that the energies use lie over 1.5 Å higher. So its bindings against lone adatoms include the cost of bringing those up, and don't say how atoms bind when they meet on top of the surface. Its flat form's atoms differ in height by 3.5 Å, so that form isn't a level layer. A reacted structure lies 3.5 eV lower in r²SCAN+rVV10. Its own record lists doubts.", "r²SCAN+rVV10": -0.75, "PBEsol": -0.65, "rev-vdW-DF2": -0.65}, {"member": "Pd", "note": "Its own record lists doubts.", "r²SCAN+rVV10": 0.21, "PBEsol": 0.19, "rev-vdW-DF2": 0.22}, {"member": "Pt", "note": "Its own record lists doubts.", "r²SCAN+rVV10": 0.58, "PBEsol": 0.56, "rev-vdW-DF2": 0.58}, {"member": "Re", "note": "In r²SCAN+rVV10 the lone adatom has sunk into the surface, while 5 of the 5 atoms of the cluster that the energies use lie over 1.5 Å higher. So its bindings against lone adatoms include the cost of bringing those up, and don't say how atoms bind when they meet on top of the surface. Its flat form's atoms differ in height by 0.9 Å, so that form isn't a level layer. A reacted structure lies 10.3 eV lower in r²SCAN+rVV10. Its own record lists doubts.", "r²SCAN+rVV10": -0.45, "PBEsol": 0.02, "rev-vdW-DF2": -0.08}, {"member": "Rh", "note": "Its flat form's atoms differ in height by 0.9 Å, so that form isn't a level layer. Its own record lists doubts.", "r²SCAN+rVV10": 0.69, "PBEsol": 0.67, "rev-vdW-DF2": 0.7}, {"member": "Ru", "note": "In r²SCAN+rVV10 the lone adatom has sunk into the surface, while 5 of the 5 atoms of the cluster that the energies use lie over 1.5 Å higher. So its bindings against lone adatoms include the cost of bringing those up, and don't say how atoms bind when they meet on top of the surface. Its flat form's atoms differ in height by 1.2 Å, so that form isn't a level layer. A reacted structure lies 8.4 eV lower in r²SCAN+rVV10. Its own record lists doubts.", "r²SCAN+rVV10": -0.26, "PBEsol": -0.1, "rev-vdW-DF2": -0.15}, {"member": "Sb", "r²SCAN+rVV10": 1.88, "PBEsol": 1.97, "rev-vdW-DF2": 1.86}, {"member": "Sn", "note": "In PBEsol its lone adatom is another, from a wider search. Its own record lists doubts.", "r²SCAN+rVV10": 1.46, "PBEsol": 1.56}, {"member": "Ta", "note": "Its flat form's atoms differ in height by 0.9 Å, so that form isn't a level layer. Its own record lists doubts.", "r²SCAN+rVV10": 2.8}, {"member": "Ti", "note": "Its flat form's atoms differ in height by 1.1 Å, so that form isn't a level layer. Its own record lists doubts.", "r²SCAN+rVV10": 1.17}, {"member": "W", "note": "In r²SCAN+rVV10 the lone adatom has sunk into the surface, while 5 of the 5 atoms of the cluster that the energies use lie over 1.5 Å higher. So its bindings against lone adatoms include the cost of bringing those up, and don't say how atoms bind when they meet on top of the surface. Its flat form's atoms differ in height by 1.1 Å, so that form isn't a level layer. A reacted structure lies 11.0 eV lower in r²SCAN+rVV10. Its own record lists doubts.", "r²SCAN+rVV10": -0.32, "PBEsol": 0.07, "rev-vdW-DF2": -0.02}, {"member": "Zn", "r²SCAN+rVV10": 0.36, "PBEsol": 0.36, "rev-vdW-DF2": 0.18}]}, {"quantity": "energy per atom over the bulk metal, in eV", "methods_and_checks": ["Slab DFT in our DFT code, on the lowest flat and heaped clusters that a search with learned potentials and DFT found. Each semilocal method relaxed those, and any hybrid's or VASP's values are single points. A positive binding is a gain. One that breaks or much stretches a bond of the slab counts as reacted, and is used only where no other was found, or where most clusters react. A cluster is heaped if an atom sits on top of others, or stands over 1.2 Å above one and clearly further from the slab, so an upright one counts. Any other is called flat, and can be tilted, puckered or even three-dimensional. Either may be a saddle. This method missed our own marks against measurements. In r²SCAN+rVV10, dimers' binding on metals had a median error of 47% (0.09 eV; always guessing the measured median gives 34%), too strong in 6 of 14, with the right sign in 10 of 11 changes over 0.1 eV. Lone atoms' binding, nearly all on metals, had a median error of 26% (0.53 eV; always guessing the measured median gives 15%), too strong in 21 of 26, with the right sign in 48 of 62 changes over 0.1 eV. Whether the flat cluster of six is the lower gave the observed wetting in 50 of 59 pairs, and wrongly said 'wets' in 9 and 'does not wet' in 0, while guessing that metals alone are wetted gets 50. No nitride, silica or passivated face was among these. The search can miss a form's lowest cluster, and the slab, its mesh or a sheet's cell can be too small. A search of twice the effort from another seed, on 25 random pairs whose surface mostly stays intact, ended over 0.1 eV lower for 8 of 129 structures and as much higher for 1 (by at most 1.2 eV, or 11% of that one's binding against free atoms). It found 6 forms that the first hadn't, and missed 3. With a denser mesh (and a metal one layer thicker) or a wider sheet, the binding per atom of 12 clusters of four against free atoms moved by at most 0.09 eV (2%). Heaped less flat moved by at most 0.11 eV (10% of its mean size), but for one case whose new search missed the lowest heap, by 2.0 eV."], "members": [{"member": "Al", "note": "Its own record lists doubts.", "r²SCAN+rVV10": 1.53, "PBEsol": 1.45, "rev-vdW-DF2": 1.29}, {"member": "Au", "note": "Its flat form's atoms differ in height by 1.0 Å, so that form isn't a level layer. Its own record lists doubts.", "r²SCAN+rVV10": 1.38, "PBEsol": 1.27, "rev-vdW-DF2": 1.17}, {"member": "Co", "note": "Its flat form's atoms differ in height by 1.6 Å, so that form isn't a level layer. Its heaped form reaches 2.0 Å deeper than the flat one, into the surface or a hollow of it, and so isn't a mound on top. A reacted structure lies 4.4 eV lower in r²SCAN+rVV10. Its own record lists doubts.", "r²SCAN+rVV10": 2.0, "PBEsol": 1.95, "rev-vdW-DF2": 1.9}, {"member": "Cu", "note": "Its own record lists doubts.", "r²SCAN+rVV10": 1.65, "PBEsol": 1.57, "rev-vdW-DF2": 1.43}, {"member": "Fe", "note": "Its flat form's atoms differ in height by 1.3 Å, so that form isn't a level layer. A reacted structure lies 5.9 eV lower in r²SCAN+rVV10. Its own record lists doubts.", "r²SCAN+rVV10": 2.18, "PBEsol": 2.18, "rev-vdW-DF2": 2.09}, {"member": "Ir", "note": "Its flat form's atoms differ in height by 1.0 Å, so that form isn't a level layer. Its own record lists doubts.", "r²SCAN+rVV10": 2.84, "PBEsol": 2.81, "rev-vdW-DF2": 2.73}, {"member": "Mg", "r²SCAN+rVV10": 1.0, "PBEsol": 0.87, "rev-vdW-DF2": 0.76}, {"member": "Mo", "note": "Its flat form's atoms differ in height by 1.1 Å, so that form isn't a level layer. A reacted structure lies 9.4 eV lower in r²SCAN+rVV10. Its own record lists doubts.", "r²SCAN+rVV10": 2.96, "PBEsol": 2.89, "rev-vdW-DF2": 2.81}, {"member": "Nb", "note": "Its flat form's atoms differ in height by 1.2 Å, so that form isn't a level layer. Its own record lists doubts.", "PBEsol": 2.52, "rev-vdW-DF2": 2.47}, {"member": "Ni", "note": "Its flat form's atoms differ in height by 3.5 Å, so that form isn't a level layer. A reacted structure lies 3.5 eV lower in r²SCAN+rVV10. Its own record lists doubts.", "r²SCAN+rVV10": 1.66, "PBEsol": 1.53, "rev-vdW-DF2": 1.51}, {"member": "Pd", "note": "Its own record lists doubts.", "r²SCAN+rVV10": 1.36, "PBEsol": 1.3, "rev-vdW-DF2": 1.28}, {"member": "Pt", "note": "Its own record lists doubts.", "r²SCAN+rVV10": 1.92, "PBEsol": 1.85, "rev-vdW-DF2": 1.81}, {"member": "Re", "note": "Its flat form's atoms differ in height by 0.9 Å, so that form isn't a level layer. A reacted structure lies 10.3 eV lower in r²SCAN+rVV10. Its own record lists doubts.", "r²SCAN+rVV10": 3.62, "PBEsol": 3.49, "rev-vdW-DF2": 3.4}, {"member": "Rh", "note": "Its flat form's atoms differ in height by 0.9 Å, so that form isn't a level layer. Its own record lists doubts.", "r²SCAN+rVV10": 2.04, "PBEsol": 2.08, "rev-vdW-DF2": 2.04}, {"member": "Ru", "note": "Its flat form's atoms differ in height by 1.2 Å, so that form isn't a level layer. A reacted structure lies 8.4 eV lower in r²SCAN+rVV10. Its own record lists doubts.", "r²SCAN+rVV10": 2.79, "PBEsol": 2.82, "rev-vdW-DF2": 2.76}, {"member": "Ta", "note": "Its flat form's atoms differ in height by 0.9 Å, so that form isn't a level layer. Its own record lists doubts.", "r²SCAN+rVV10": 3.07, "PBEsol": 2.96, "rev-vdW-DF2": 2.91}, {"member": "Ti", "note": "Its flat form's atoms differ in height by 1.1 Å, so that form isn't a level layer. Its own record lists doubts.", "r²SCAN+rVV10": 1.89, "PBEsol": 1.93, "rev-vdW-DF2": 1.9}, {"member": "W", "note": "Its flat form's atoms differ in height by 1.1 Å, so that form isn't a level layer. A reacted structure lies 11.0 eV lower in r²SCAN+rVV10. Its own record lists doubts.", "r²SCAN+rVV10": 3.69, "PBEsol": 3.55, "rev-vdW-DF2": 3.41}, {"member": "Zn", "r²SCAN+rVV10": 1.12, "PBEsol": 1.02, "rev-vdW-DF2": 0.77}]}]}